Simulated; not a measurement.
{"material": "P2₁3 RhSi(110) on Fm-3m LiBr(110)", "family": "metals on semiconductors and insulators", "design": {"substrate": "LiBr", "film": "RhSi", "fit": 1}, "method": "One abrupt interface between two stoichiometric slabs in vacuum, at 0 K, with the film strained to the substrate. Indices are on the axes of each space group's standard setting. Each crystal was relaxed beforehand in r²SCAN+rVV10 in VASP. The learned potential PET-MAD ranked its faces and endings, and with D3 chose the arrangement, and but for magnetic metals and some other magnets set the film's thinning and inner displacements and each slab's far face, which DFT holds as they are. r²SCAN+rVV10 in our DFT code (PAW, 480 eV, dipole correction) relaxed up to 6 Å on each side of the interface, and the same atoms of each slab alone, for up to three pairs of endings. The values are those of the pair with the highest work of separation less the cost of its two cuts, which is the potential's less what the bare slabs gain in DFT. Band edges are those of the unstrained bulk crystals in HSE06, plus any spin–orbit shift from r²SCAN in VASP, lined up by the atoms' potentials in each slab's middle, and followed to the interface along any field there.", "check_against_measurements": {"summary": "The barriers were compared with published measurements on 249 pairs, whatever face was measured and with a pair's two barriers related by its measured gap, and were 0.45 eV off for electrons and 0.53 for holes (root mean square), with the largest misses on wide gaps. Their differences between two substrates under one metal beat predicting none, though for electrons only narrowly without the gaps of over 5 eV, but those between two metals on one substrate didn't: they were 0.44 eV off against 0.38, though 70% of those measured at 0.2 eV or more had the right sign. The works were compared with those of 62 pairs, mostly from liquid drops on ceramics or glass and then raised by 28% (the median by which the solid metals' calculated surface energies exceed their liquids' measured surface tensions), and were 0.76 J/m² too high on average, most of all on nitrides, SiC and diamond, and their differences were worse than predicting none (1.04 against 0.54 J/m²). The dipole is unchecked. Where two metals' barriers were calculated to differ by 0.65 eV or more, the measured difference was typically a third of that, so a ranking of metals is the calculation's, and may not hold in real contacts. The 25 electron barriers that were calculated at 0.6 eV or less, with 1.5 eV or more for holes, were 0.5 eV too low on average. About a fifth of the library was added after this comparison: most of its magnets, ordered alloys and semimetals, every crystal of over 24 atoms, and those with Pr, Nd or a noble gas. Eleven electron barriers with those metals, seven of them Cr's, were then 0.77 eV off, or 0.43 without Cr on BN, which was 2.2 eV too low. Three more were stopped unfinished.", "properties": {"electron barrier": {"bar": "missed, with an error in a change of substrate of 0.63 eV, against a bar of 0.40 and 1.31 for predicting no change", "least_change_taken_as_resolved": "0.65 eV"}, "hole barrier": {"bar": "missed, with an error in a change of substrate of 0.80 eV, against a bar of 0.40 and 1.71 for predicting no change", "least_change_taken_as_resolved": "0.8 eV"}}, "failed": {"a barrier's change between two metals on one substrate": "an error of 0.44 eV, against a bar of 0.40 and 0.38 for predicting no change", "work of separation": "an error in a change of 1.04 J/m², against a bar of 0.45 and 0.54 for predicting no change"}}, "known_limit": "Against measurements of liquid metals on crystals with a gap, this method's works of separation did worse than predicting no change. They are those of ideal, clean faces, and can be many times the measured ones, above all on diamond, SiC and nitrides. Our DFT code often warns that a k-mesh, which is shifted off Γ, lacks the crystal's symmetry. For 107 bulk crystals with that warning, the HSE06 gaps were within 0.1 eV of VASP's. Its effect on the slabs is untested.", "warnings": ["Nothing tests how far the two crystals would react in time, or whether this interface could be grown. Other faces, endings or oxygen contents can give very different values."], "substrate": {"formula": "LiBr", "space_group": "Fm-3m", "lattice_lengths_A": [5.442, 5.442, 5.442], "face": "(110)", "cells_in_the_ending": 1, "outer_planes_before_relaxing": "LiBr, LiBr at 1.9 Å", "on_the_relaxed_bare_face": "each element's outermost atom lies at a depth of 0.0 Å for Br and 0.4 Å for Li", "hse06_gap_eV": 6.13, "r2scan_rvv10_gap_without_spin_orbit_coupling_eV": 5.91, "spin_orbit_coupling_included": true, "bare_ionisation_energy_eV": 7.28, "bare_electron_affinity_eV": 1.15}, "film": {"formula": "RhSi", "space_group": "P2_13", "lattice_lengths_A": [4.678, 4.678, 4.678], "face": "(110)", "cells_in_the_ending": 1, "outer_planes_before_relaxing": "Si, RhSi at 0.6 Å, Rh at 1.2 Å, Rh at 1.6 Å", "on_the_relaxed_bare_face": "each element's outermost atom lies at a depth of 0.0 Å for Si and 0.5 Å for Rh", "note": "The lattice lengths are the unstrained crystal's, and the bare levels the strained film's.", "bare_work_function_eV": 5.14}, "fit": "2 cells of RhSi(110) on 3 of LiBr(110), with [1-10] along [1-1-2], in 62.8 Å² and 124 atoms; the film is strained by +0.8% and +0.8% in the plane and −0.4% along its normal", "values": {"electron_barrier_eV": 3.48, "hole_barrier_eV": 2.65, "work_of_separation_J_per_m2": 0.34, "shortest_distance_across_A": 2.86, "interface_dipole_eV": 0.51}, "standard_errors": {}, "definitions": {"electron_barrier_eV": "The substrate's conduction edge less the Fermi level.", "hole_barrier_eV": "The Fermi level less the substrate's valence edge.", "work_of_separation_J_per_m2": "The energy to part the interface into two relaxed slabs, with the film still strained.", "shortest_distance_across_A": "The shortest distance between an atom of the substrate and one of the film.", "interface_dipole_eV": "How far joining raises the film's levels against the substrate's, from where a common vacuum level puts them."}, "search": ["the learned potential PET-MAD, with D3's dispersion, relaxed 32 placings, and has a work of separation of 0.47 J/m² for this one", "LiBr ends, before relaxing and in one cell of its face, in LiBr, LiBr at 1.9 Å", "RhSi ends, before relaxing and in one cell of its face, in Si, RhSi at 0.6 Å, Rh at 1.2 Å, Rh at 1.6 Å", "RhSi is chiral, and the search may have laid it in either hand"], "other_endings": [], "bonding": "shortest distance across 2.86 Å (Rh–Br, the film's atom first); contacts within 1.17 times their covalent radii and 0.7 Å of both atoms' shortest: Rh–Br 1.6 per nm² at 2.86 Å, Rh–Li 1.6 per nm² at 2.90 Å", "structure": {"cell_A": [[3.848, 5.442, 0.0], [-7.696, 5.442, 0.0], [0.0, 0.0, 46.08]], "symbols": "Li Br Li Br Li Br Li Br Li Br Li Br Li Br Li Br Li Br Li Br Li Br Li Br Li Br Li Br Li Br Li Br Li Br Li Br Li Br Li Br Li Br Li Br Li Br Li Br Li Br Li Br Li Br Li Br Li Br Li Br Si Rh Si Rh Rh Rh Si Si Si Rh Si Rh Rh Rh Si Si Si Rh Si Rh Rh Rh Si Si Si Rh Si Rh Rh Rh Si Si Si Rh Si Rh Rh Rh Si Si Si Rh Si Rh Rh Rh Si Si Si Rh Si Rh Rh Rh Si Si Si Rh Si Rh Rh Rh Si Si", "substrate_atoms": 60, "positions_from_the_learned_potential_A": [[-1.92, 8.16, 7.5], [-1.92, 5.44, 7.13], [-3.84, 5.45, 8.9], [-3.84, 8.17, 9.12], [-1.92, 8.16, 11.1], [-1.92, 5.44, 11.01], [-3.85, 5.44, 12.92], [-3.85, 8.16, 12.92], [-1.92, 8.16, 14.84], [-1.92, 5.44, 14.84], [-3.85, 5.44, 16.77], [-3.85, 8.16, 16.77], [-1.92, 8.16, 18.69], [-1.92, 5.44, 18.69], [-3.84, 5.45, 20.48], [-3.86, 8.14, 20.6], [-2.03, 8.13, 22.49], [-1.87, 5.45, 22.5], [-3.87, 5.43, 24.09], [-3.9, 7.96, 24.34], [-5.77, 8.16, 7.5], [-5.76, 5.44, 7.13], [-7.68, 5.45, 8.9], [0.0, 2.72, 9.12], [1.92, 2.72, 11.1], [-5.77, 5.44, 11.01], [0.0, 0.0, 12.92], [-0.0, 2.72, 12.92], [1.92, 2.72, 14.84], [-5.77, 5.44, 14.84], [0.0, 0.0, 16.77], [-0.0, 2.72, 16.77], [1.92, 2.72, 18.69], [-5.77, 5.44, 18.69], [-0.0, 0.0, 20.51], [0.03, 2.74, 20.65], [-5.75, 8.15, 22.55], [-5.86, 5.41, 22.55], [-3.85, 10.52, 24.39], [0.06, 3.0, 24.51], [-1.92, 2.72, 7.5], [1.93, 5.44, 7.13], [0.01, 5.45, 8.9], [-3.84, 2.72, 9.12], [-1.92, 2.72, 11.1], [1.92, 5.44, 11.01], [-0.0, 5.44, 12.92], [0.0, 8.16, 12.92], [-1.92, 2.72, 14.84], [1.92, 5.44, 14.84], [-0.0, 5.44, 16.77], [-3.85, 2.72, 16.77], [-1.92, 2.72, 18.69], [1.92, 5.44, 18.69], [0.01, 5.46, 20.5], [-3.84, 2.73, 20.62], [-1.87, 2.73, 22.46], [2.0, 5.48, 22.58], [0.09, 5.6, 24.26], [-3.79, 2.78, 24.26], [-4.78, 8.9, 38.95], [-3.23, 7.04, 38.43], [-5.48, 6.15, 38.33], [0.01, 1.6, 37.75], [-2.99, 9.76, 37.57], [-5.25, 8.16, 36.75], [2.42, 5.26, 37.04], [-3.7, 6.21, 36.24], [-6.62, 6.18, 35.82], [-5.12, 4.33, 35.2], [-3.61, 8.94, 35.21], [1.8, 4.33, 34.56], [-4.93, 7.05, 34.19], [-7.23, 5.4, 33.59], [0.47, 2.5, 33.59], [-1.82, 8.94, 32.99], [-4.71, 8.94, 32.55], [-3.17, 7.07, 31.94], [-5.56, 6.21, 31.94], [-0.11, 1.62, 31.32], [-3.0, 9.78, 30.96], [-5.3, 8.13, 30.34], [2.38, 5.21, 30.32], [-3.71, 6.23, 29.72], [-6.57, 6.21, 29.31], [-5.08, 4.29, 28.79], [-3.7, 8.89, 28.57], [1.8, 4.3, 28.0], [-4.89, 6.95, 27.74], [-7.23, 5.46, 27.15], [0.54, 2.48, 27.02], [-1.97, 9.01, 26.66], [-0.93, 6.17, 38.95], [0.62, 4.32, 38.43], [-1.63, 3.42, 38.33], [-3.84, 4.32, 37.75], [0.86, 7.04, 37.57], [-1.4, 5.44, 36.75], [-1.42, 7.98, 37.04], [0.15, 3.49, 36.24], [-2.77, 3.46, 35.82], [-1.27, 1.61, 35.2], [0.24, 6.22, 35.21], [-2.05, 7.06, 34.56], [-1.08, 4.33, 34.19], [-3.39, 2.68, 33.59], [-3.38, 5.22, 33.59], [2.02, 6.22, 32.99], [-0.86, 6.22, 32.55], [0.67, 4.34, 31.94], [-1.71, 3.49, 31.94], [-3.95, 4.34, 31.35], [0.86, 7.07, 30.97], [-1.46, 5.44, 30.34], [-1.44, 7.91, 30.34], [0.13, 3.51, 29.72], [-2.78, 3.42, 29.24], [-1.3, 1.55, 28.72], [0.17, 6.19, 28.47], [-2.04, 7.06, 28.02], [-1.05, 4.23, 27.78], [-3.44, 2.74, 26.99], [-3.28, 5.16, 27.27], [2.06, 6.17, 26.56]], "relaxed_positions_A": [[-1.92, 8.16, 7.5], [-1.92, 5.44, 7.13], [-3.84, 5.45, 8.9], [-3.84, 8.17, 9.12], [-1.92, 8.16, 11.1], [-1.92, 5.44, 11.01], [-3.85, 5.44, 12.92], [-3.85, 8.16, 12.92], [-1.92, 8.16, 14.84], [-1.92, 5.44, 14.84], [-3.85, 5.44, 16.77], [-3.85, 8.16, 16.77], [-1.92, 8.16, 18.69], [-1.92, 5.44, 18.69], [-3.85, 5.44, 20.57], [-3.86, 8.16, 20.57], [-2.01, 8.15, 22.55], [-1.9, 5.47, 22.51], [-3.87, 5.47, 24.22], [-3.89, 8.04, 24.35], [-5.77, 8.16, 7.5], [-5.76, 5.44, 7.13], [-7.68, 5.45, 8.9], [0.0, 2.72, 9.12], [1.92, 2.72, 11.1], [-5.77, 5.44, 11.01], [0.0, 0.0, 12.92], [0.0, 2.72, 12.92], [1.92, 2.72, 14.84], [-5.77, 5.44, 14.84], [0.0, 0.0, 16.77], [0.0, 2.72, 16.77], [1.92, 2.72, 18.69], [-5.77, 5.44, 18.69], [0.0, 0.0, 20.58], [0.02, 2.74, 20.59], [-5.78, 8.17, 22.59], [-5.83, 5.42, 22.55], [-3.86, 10.64, 24.39], [0.03, 2.92, 24.38], [-1.92, 2.72, 7.5], [1.93, 5.44, 7.13], [0.01, 5.45, 8.9], [-3.84, 2.72, 9.12], [-1.92, 2.72, 11.1], [1.92, 5.44, 11.01], [0.0, 5.44, 12.92], [0.0, 8.16, 12.92], [-1.92, 2.72, 14.84], [1.92, 5.44, 14.84], [0.0, 5.44, 16.77], [-3.85, 2.72, 16.77], [-1.92, 2.72, 18.69], [1.92, 5.44, 18.69], [0.02, 5.46, 20.58], [-3.84, 2.73, 20.59], [-1.85, 2.75, 22.55], [1.98, 5.49, 22.53], [0.08, 5.52, 24.31], [-3.81, 2.76, 24.29], [-4.78, 8.87, 39.08], [-3.23, 7.01, 38.56], [-5.48, 6.12, 38.46], [0.01, 1.57, 37.88], [-2.99, 9.73, 37.7], [-5.25, 8.13, 36.88], [2.42, 5.23, 37.17], [-3.7, 6.18, 36.37], [-6.62, 6.16, 35.95], [-5.12, 4.31, 35.33], [-3.61, 8.91, 35.34], [1.8, 4.31, 34.7], [-4.93, 7.03, 34.32], [-7.23, 5.37, 33.72], [0.47, 2.47, 33.72], [-1.82, 8.91, 33.12], [-4.71, 8.91, 32.68], [-3.18, 7.04, 32.07], [-5.56, 6.19, 32.07], [-0.12, 1.59, 31.45], [-3.0, 9.75, 31.08], [-5.32, 8.11, 30.46], [2.39, 5.16, 30.44], [-3.71, 6.2, 29.83], [-6.6, 6.18, 29.43], [-5.09, 4.26, 28.91], [-3.71, 8.85, 28.69], [1.8, 4.27, 28.12], [-4.89, 6.9, 27.88], [-7.24, 5.43, 27.25], [0.54, 2.44, 27.22], [-1.93, 9.02, 26.77], [-0.93, 6.15, 39.08], [0.62, 4.29, 38.56], [-1.64, 3.4, 38.46], [-3.84, 4.29, 37.88], [0.86, 7.01, 37.7], [-1.4, 5.41, 36.88], [-1.42, 7.95, 37.17], [0.15, 3.46, 36.37], [-2.77, 3.43, 35.95], [-1.27, 1.59, 35.33], [0.24, 6.19, 35.34], [-2.05, 7.03, 34.7], [-1.08, 4.31, 34.32], [-3.39, 2.65, 33.72], [-3.38, 5.19, 33.72], [2.02, 6.19, 33.12], [-0.86, 6.19, 32.68], [0.67, 4.32, 32.07], [-1.71, 3.46, 32.07], [-3.95, 4.31, 31.47], [0.86, 7.04, 31.08], [-1.46, 5.41, 30.45], [-1.44, 7.89, 30.47], [0.12, 3.47, 29.84], [-2.78, 3.43, 29.37], [-1.29, 1.51, 28.86], [0.16, 6.17, 28.6], [-2.04, 7.04, 28.12], [-1.04, 4.2, 27.9], [-3.44, 2.74, 27.13], [-3.27, 5.17, 27.3], [2.03, 6.17, 26.68]], "largest_force_eV_per_A": 0.039}, "run_times": ["structure search with the learned potential PET-MAD and D3 (124 atoms): 147 s on 16 vCPUs (Intel Xeon).", "r²SCAN+rVV10 potentials and edges of a bulk crystal in our DFT code (2 atoms): 5 s on 16 vCPUs (AMD EPYC).", "HSE06 band edges of a bulk crystal in our DFT code (2 atoms): 5 s on 16 vCPUs (AMD EPYC).", "r²SCAN+rVV10 relaxation of a slab in our DFT code, 3 runs (60 to 124 atoms): 37 to 483 s each on 16 vCPUs (Intel Xeon).", "r²SCAN+rVV10 single point of a slab in our DFT code, 3 runs (60 to 124 atoms): 29 to 286 s each on 16 vCPUs (Intel Xeon)."]}